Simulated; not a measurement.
{"series": "Pairs of Zn on a site of In with a defect on a site of O in bixbyite In2O3, at the charge +3", "what_changes": "the partner", "about": "These values are gathered from the members' own records, and the series may have further members that aren't given here. A pair of members is compared in the methods that have both. The methods disagree on it if two put it in opposite orders, each by more than any stated margin, and it's otherwise too close to tell if one is within that margin. Signs are counted likewise. A percentage is null where the mean size is within the margin. Agreement between methods doesn't show that they're right.", "quantities": [{"quantity": "the relaxation volume with the Fermi level tied to the conduction band's edge, in Å³", "methods_and_checks": ["Plane-wave PAW DFT, from supercells' stresses, with each method on its own lattice. Against measurements, and as a share of their mean size, HSE06 missed the volumes of 12 dopants in Si, Ge, GaAs and diamond by 20% on average, the pressure shifts of 16 levels in Si, Ge, GaAs and InP by 19%, and the traceless dipoles of 6 defects in Si and diamond by 26%, with every clear sign right. Most of those levels' shifts are largely the band's own. No other host was checked, and so no oxide or nitride."], "members": [{"member": "C on a site of O", "HSE06": 30.4, "DD-r²SCAN": 28.5, "r²SCAN": 28.3}, {"member": "N on a site of O", "HSE06": 29.1, "DD-r²SCAN": 27.2, "r²SCAN": 26.9}], "agreement": {"margin": 0.7, "all methods": {"on_each_member's_sign": {"agree": 2, "disagree": 0}, "on_each_pair's_order": {"agree": 1, "disagree": 0}}, "DD-r²SCAN against HSE06": {"on_each_member's_sign": {"agree": 2, "disagree": 0}, "on_each_pair's_order": {"agree": 1, "disagree": 0}, "mean_difference": -1.9, "mean_absolute_difference_as_percent_of_the_mean_size": 6.4, "mean_absolute_difference_in_changes_between_members_as_percent_of_their_mean_size": 0.0}, "r²SCAN against HSE06": {"on_each_member's_sign": {"agree": 2, "disagree": 0}, "on_each_pair's_order": {"agree": 1, "disagree": 0}, "mean_difference": -2.15, "mean_absolute_difference_as_percent_of_the_mean_size": 7.2, "mean_absolute_difference_in_changes_between_members_as_percent_of_their_mean_size": 7.7}}}]}